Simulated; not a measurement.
{"material": "amorphous Ge₁₆Sb₁₂Ga₁₁Se₆₁", "family": "chalcogenide glasses", "design": {"Ge": 16, "As": 0, "Sb": 12, "Si": 0, "Ga": 11, "chalcogens": {"Se": 100}}, "nominal_atomic_percent": {"Ge": 16, "Sb": 12, "Ga": 11, "Se": 61.0}, "method": "One small cell of this glass, which a learned potential quenched from the melt. r²SCAN-D3 in the DFT code relaxed the atoms without spin, in a cell whose volume the potential had set, and HSE06 was run on the result. A gap lies between a cell's highest filled and lowest empty levels at Γ. The gap without tail states leaves about four orbitals per hundred atoms out of each band. The formation energy is from the elements' crystals, with no correction. The quench is many orders of magnitude faster than any real melt's, and the glass has no hydrogen or pores, so a deposited film may be denser or lighter. This composition may crystallise or unmix when it is really melted. In tests r²SCAN-D3 lowered the potential's resting cells by 20 to 75 meV/atom, so the potential's structures are approximate.", "check_against_measurements": "None of these values has been checked against measurements.", "atoms_in_the_cell": {"Ga": 9, "Ge": 12, "Sb": 9, "Se": 48}, "shows_crystalline_order": false, "formation_energy_ev_per_atom": -0.309, "r2scan_gap_ev": 0.867, "r2scan_gap_without_tail_states_ev": 1.586, "hse06_gap_ev": 1.293, "hse06_gap_without_tail_states_ev": 2.105, "relaxation": {"converged": true, "steps": 10, "energy_change_ev": -1.226, "largest_force_left_ev_per_angstrom": 0.034}, "structure_from_the_learned_potential": {"cubic_cell_side_angstrom": 13.171, "positions_angstrom": {"Ga": [[2.143, 1.377, 10.029], [7.894, 6.555, 2.585], [4.912, 4.69, 4.28], [4.021, 8.222, 6.332], [6.645, 12.744, 6.03], [5.164, 2.896, 11.046], [5.251, 9.298, 3.107], [0.299, 4.053, 7.799], [6.542, 2.622, 1.648]], "Ge": [[1.13, 9.398, 6.087], [9.179, 2.339, 6.807], [4.223, 12.663, 3.021], [7.016, 9.36, 4.834], [9.929, 4.692, 8.859], [4.929, 5.778, 0.705], [11.848, 2.37, 0.491], [5.229, 12.805, 9.499], [2.751, 1.167, 0.099], [4.218, 4.272, 7.485], [10.053, 9.677, 9.778], [11.525, 2.054, 10.537]], "Sb": [[0.987, 6.196, 4.654], [12.066, 6.511, 2.447], [11.106, 11.641, 6.658], [2.144, 7.889, 0.626], [3.38, 11.011, 12.165], [7.586, 7.615, 8.947], [9.596, 0.935, 3.184], [10.001, 8.926, 0.337], [0.49, 0.54, 3.47]], "Se": [[9.62, 6.333, 0.82], [0.884, 2.346, 1.479], [9.38, 2.295, 9.363], [9.266, 4.724, 6.599], [4.34, 12.398, 5.357], [0.355, 6.039, 0.381], [7.953, 0.786, 1.143], [8.651, 7.651, 4.579], [5.62, 11.266, 1.767], [12.102, 5.572, 9.064], [3.452, 5.255, 2.492], [5.936, 9.526, 6.983], [2.028, 11.962, 2.274], [11.872, 3.949, 11.888], [13.016, 4.0, 5.462], [2.783, 3.145, 11.587], [3.646, 6.592, 12.111], [4.382, 10.616, 9.827], [1.436, 9.358, 11.813], [7.269, 12.629, 8.365], [8.215, 11.414, 4.738], [10.598, 3.204, 2.304], [10.991, 11.819, 9.274], [7.852, 9.563, 10.668], [4.346, 1.814, 2.367], [2.992, 8.873, 4.232], [0.032, 1.718, 8.812], [0.56, 11.695, 6.273], [7.188, 4.29, 3.407], [11.245, 0.511, 12.307], [9.77, 8.418, 7.776], [11.102, 1.111, 6.049], [5.714, 0.615, 11.617], [2.35, 5.049, 8.64], [7.202, 1.876, 5.615], [5.293, 6.137, 6.253], [6.009, 3.629, 8.921], [11.445, 8.573, 11.367], [8.678, 5.815, 10.505], [3.582, 0.781, 8.258], [2.306, 8.577, 7.935], [6.433, 4.155, 12.881], [11.584, 12.519, 2.453], [6.202, 7.77, 1.307], [3.808, 2.98, 5.58], [12.493, 7.902, 5.759], [11.995, 9.057, 2.011], [1.479, 12.756, 11.518]]}}, "structure_relaxed_by_dft": {"cubic_cell_side_angstrom": 13.171, "positions_angstrom": {"Ga": [[2.091, 1.374, 10.052], [7.925, 6.59, 2.598], [4.973, 4.693, 4.28], [4.182, 8.177, 6.357], [6.644, 12.796, 6.06], [5.011, 2.968, 11.085], [5.233, 9.506, 3.175], [0.322, 4.099, 7.764], [6.559, 2.649, 1.714]], "Ge": [[1.241, 9.473, 6.046], [9.219, 2.164, 6.899], [4.244, 12.765, 3.069], [7.07, 9.463, 4.82], [9.923, 4.838, 8.812], [4.83, 5.908, 0.729], [11.86, 2.374, 0.374], [5.241, 12.914, 9.479], [2.757, 1.014, 0.058], [4.215, 4.208, 7.49], [10.018, 9.493, 9.88], [11.541, 2.048, 10.473]], "Sb": [[1.01, 6.159, 4.771], [12.251, 6.336, 2.521], [11.084, 11.386, 6.629], [1.917, 8.04, 0.497], [3.187, 10.937, 11.909], [7.353, 7.684, 9.148], [9.531, 0.99, 3.127], [10.068, 8.834, 0.479], [0.326, 0.534, 3.359]], "Se": [[9.458, 6.341, 0.777], [0.886, 2.259, 1.366], [9.369, 2.427, 9.399], [9.417, 4.528, 6.52], [4.388, 12.259, 5.352], [0.542, 5.87, 0.432], [8.031, 0.936, 1.018], [8.721, 7.786, 4.503], [5.512, 11.354, 1.702], [12.123, 5.57, 9.076], [3.448, 5.264, 2.51], [6.064, 9.521, 6.977], [2.036, 11.997, 2.388], [11.962, 3.973, 11.779], [12.997, 3.968, 5.46], [2.662, 3.115, 11.655], [3.687, 6.83, 12.112], [4.289, 10.745, 9.631], [1.335, 9.206, 11.436], [7.262, 12.538, 8.373], [8.297, 11.525, 4.824], [10.798, 3.162, 2.33], [11.136, 11.513, 9.246], [7.841, 9.656, 10.807], [4.34, 1.907, 2.437], [3.105, 8.77, 4.25], [0.026, 1.726, 8.755], [0.599, 11.731, 6.271], [7.256, 4.328, 3.408], [11.239, 0.471, 12.231], [9.568, 8.284, 7.866], [11.105, 0.846, 6.151], [5.695, 0.707, 11.592], [2.357, 4.948, 8.682], [7.123, 1.978, 5.906], [5.4, 6.053, 6.275], [5.922, 4.021, 9.132], [11.366, 8.364, 11.461], [8.675, 5.809, 10.524], [3.602, 0.988, 8.285], [2.35, 8.464, 7.834], [6.281, 4.186, 12.966], [11.435, 12.515, 2.289], [6.15, 7.807, 1.465], [3.938, 2.921, 5.514], [12.553, 8.127, 5.593], [12.213, 8.898, 2.033], [1.328, 12.751, 11.478]]}}, "run_times": ["a learned potential's quench at 0.5 K/ps in LAMMPS, 4 melts to a run, 4 runs (400 atoms): 5,411 to 7,673 s each on 4 vCPUs (AMD EPYC).", "a learned potential's quench of 6 small cells in LAMMPS (80 atoms): 299 s on 4 vCPUs (AMD EPYC).", "r²SCAN-D3 relaxation, 6 runs (77 to 80 atoms): 131 to 530 s each on 16 vCPUs (AMD EPYC).", "r²SCAN-D3 single point, 6 runs (77 to 80 atoms): 8 to 16 s each on 16 vCPUs (AMD EPYC, Intel Xeon).", "HSE06 single point, 6 runs (77 to 80 atoms): 27 to 92 s each on 16 vCPUs (AMD EPYC, Intel Xeon)."]}